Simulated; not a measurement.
{"title": "Be dissolved in Ta₅N₆", "series": ["Be in conducting nitrides, between the sites", "Be in conducting nitrides, on a metal's site", "Be in conducting nitrides, on a non-metal's site", "Guests in Ta₅N₆, between the sites", "Guests in Ta₅N₆, on the N site", "Guests in Ta₅N₆, on the Ta site"], "method": "Plane-wave PAW DFT in our DFT code, in a neutral periodic cell of the ideal crystal, of fixed size, at 0 K, with no zero-point energy or spin–orbit coupling. The learned potentials PET-MAD-S 1.6 and PET-OMat-S 1.0 proposed starting structures, and give none of the values. r²SCAN relaxed them with quicker settings: a 2×2×1 k-mesh, a smearing of 0.2 eV, coarser grids, larger cores for a host's late metals, and plane waves that fade out around 390 eV. r²SCAN's energies are single points at those structures, on a 7×7×3 mesh (interpolated from a coarser one) with that cutoff at 510 eV and a search for lower electronic and magnetic states, and are extrapolated from a smearing of 0.1 eV to none. PBEsol, RPBE and optB86b-vdW gave single points on the coarse mesh, with spin only where r²SCAN has moments and with those structures stretched to each one's own lattice, and take r²SCAN's correction for the mesh. Tantalum has 13 valence electrons.", "definitions": "A solution energy is that of putting one guest atom in the crystal, and is positive where that costs energy. The guest comes from hexagonal close-packed Be. A removed host atom joins its own pure element (body-centred cubic Ta; N₂ gas), so energies for different sites aren't for one equilibrium. A relaxation volume is by how much the defect would swell the crystal at a fixed shape (which the bulk modulus also assumes), from the cell's pressure. The strain energy is roughly what that swelling would take off the solution energy, and hasn't been taken off.", "known_errors": "These solution energies haven't been checked against measurements. In tests, a final mesh 1.6 times as dense moved 9 solution energies by 0.03 eV on average (0.9% of their size, and 0.06 eV at most). Cells of twice the size moved 15 solution energies by 0.05 eV on average (1.4% of their size, and 0.19 eV at most). VASP in our DFT code's place moved 9 solution energies by 0.01 eV on average (0.3% of their size, and 0.03 eV at most).", "host": {"name": "Ta₅N₆", "structure": "Nb₅N₆ type, with ordered metal vacancies", "space_group": "P6_3/mcm (193)", "r²SCAN lattice constants, Å": [5.186, 5.186, 10.42], "r²SCAN bulk modulus, GPa": 306, "supercell": "176 sites, at least 10.37 Å from their images", "formation energy, eV per atom": {"r²SCAN": -1.3, "PBEsol": -1.31, "RPBE": -0.93, "optB86b-vdW": -1.3}, "r²SCAN mean Bader charges, e": {"Ta": 2.05, "N": -1.71}}, "sites": {"on the Ta site": {"solution energy, eV": {"against pure Ta": {"r²SCAN": -0.12, "PBEsol": 0.42, "RPBE": -0.1, "optB86b-vdW": 0.19}}, "agreement": "r²SCAN, PBEsol, RPBE and optB86b-vdW put it from -0.12 to 0.42 eV, a spread of 450% of r²SCAN's value, and differ on its sign.", "in r²SCAN": {"guest's nearest atoms' distances, Å": {"N": [1.7, 1.71, 1.8]}, "guest's Bader charge, e": 1.74, "guest's Bader volume, Å³": 1.8, "guest's moment, μB": 0.0, "relaxation volume, Å³": -3.7, "those distances in the perfect crystal, Å": {"N": [2.13, 2.13, 2.13, 2.13, 2.13, 2.13]}, "guest's distance from the site, Å": 0.71, "largest move of a host atom, Å": 0.25, "strain energy of the fixed cell, eV": 0.01, "atoms around the guest (x y z from it, Å)": "N 0.13 -1.34 -1.03; N 0.99 0.15 1.39; N 0.24 1.46 -1.03; Ta 1.91 1.62 0.20; N -1.50 -1.41 1.49; N -2.39 0.14 -1.10; Ta 1.10 0.05 -2.42; N -1.56 1.56 1.49; Ta -0.73 -2.74 0.24; N 2.83 0.15 -1.07; Ta 0.24 -1.39 2.78; Ta -1.59 -1.38 -2.38; Ta 0.14 1.63 2.76; Ta -1.50 1.63 -2.39; Ta -3.05 1.47 0.20; N 1.02 -2.93 1.45", "each Wyckoff site's energy over the lowest, with the quicker settings, eV": [["4d", 0.0], ["6g", 1.85]]}}, "on the N site": {"solution energy, eV": {"against pure N": {"r²SCAN": 3.21, "PBEsol": 3.26, "RPBE": 2.67, "optB86b-vdW": 3.2}}, "agreement": "r²SCAN, PBEsol, RPBE and optB86b-vdW put it from 2.67 to 3.26 eV, a spread of 18% of r²SCAN's value.", "in r²SCAN": {"guest's nearest atoms' distances, Å": {"N": [1.8, 1.8]}, "guest's Bader charge, e": 1.19, "guest's Bader volume, Å³": 4.3, "guest's moment, μB": 0.0, "relaxation volume, Å³": 0.4, "those distances in the perfect crystal, Å": {"Ta": [2.13, 2.13, 2.18, 2.18, 2.19], "N": [2.68]}, "guest's distance from the site, Å": 1.73, "largest move of a host atom, Å": 0.23, "strain energy of the fixed cell, eV": 0.0, "atoms around the guest (x y z from it, Å)": "N -0.97 -1.44 0.47; N -0.97 1.44 0.47; Ta 0.72 1.51 1.96; Ta 0.72 -1.51 1.96; N 0.74 -1.54 -1.98; N 0.74 1.54 -1.98; Ta -1.82 0.00 1.92; N -1.90 0.00 -1.99; Ta 2.38 -1.35 -0.58; Ta 2.38 1.35 -0.58; Ta -0.11 3.06 -0.75; Ta -0.10 -3.06 -0.75; Ta -2.77 -1.52 -0.75; Ta -2.78 1.52 -0.76; N 1.54 2.97 0.57; N 1.54 -2.97 0.57"}}, "added, as an interstitial": {"solution energy, eV": {"r²SCAN": 1.1, "PBEsol": 0.98, "RPBE": 1.27, "optB86b-vdW": 0.91}, "agreement": "r²SCAN, PBEsol, RPBE and optB86b-vdW put it from 0.91 to 1.27 eV, a spread of 33% of r²SCAN's value.", "in r²SCAN": {"form": "The guest lies off the sites, 1.88 Å from the nearest.", "guest's nearest atoms' distances, Å": {"N": [1.71, 1.73, 1.73]}, "guest's Bader charge, e": 1.74, "guest's Bader volume, Å³": 1.8, "guest's moment, μB": 0.0, "relaxation volume, Å³": 2.2, "atoms around the guest (x y z from it, Å)": "N 0.52 -0.90 -1.36; N -1.11 -0.90 0.97; N 1.34 0.51 0.97; N 0.57 2.05 -1.45; N -2.07 0.53 -1.46; N -1.19 2.06 1.04; Ta 0.55 -0.94 2.45; Ta 2.45 -1.07 -0.21; Ta -0.30 -2.66 -0.21; N 1.40 -2.43 1.07; Ta 2.34 2.06 -0.21; Ta -2.96 -1.00 -0.21; Ta 0.52 1.99 2.42; Ta -1.99 0.54 2.42; Ta 1.38 0.53 -2.82; Ta -1.15 -0.93 -2.82; N 3.11 0.51 -1.46; N -2.00 -2.44 -1.46", "strain energy of the fixed cell, eV": 0.0}}}, "notes_on_the_results": {"doubts": ["In r²SCAN this ideal crystal would gain by forming vacancies at any chemical potentials, so a real one probably differs from it, and nothing is given for an equilibrium."]}, "run_times": ["r²SCAN relaxation of the perfect supercell, in our DFT code (176 atoms): 78 s on 16 vCPUs (AMD EPYC).", "r²SCAN single points at the full cutoff, on the fine mesh with a search for lower electronic states, and on the coarse mesh, in our DFT code (176 atoms): 936 s on 32 vCPUs (Intel Xeon).", "single points in PBEsol, RPBE, optB86b-vdW, in our DFT code (176 atoms): 136 s on 8 vCPUs (AMD EPYC).", "relaxations of a reference crystal or molecule in each functional, in our DFT code, 8 runs (1 to 22 atoms): 5 to 45 s each on 8 vCPUs (AMD EPYC).", "a search for single sites' forms with the learned potential PET-MAD-S 1.6, which only proposes structures, 2 runs (176 atoms): 254 to 464 s each on 4 vCPUs (AMD EPYC).", "r²SCAN relaxations of one site, in our DFT code, 2 runs (176 atoms): 353 to 403 s each on 8 vCPUs (AMD EPYC 9755).", "r²SCAN single points at the full cutoff, on the fine mesh with a search for lower electronic states, and on the coarse mesh, in our DFT code, 7 runs (176 to 177 atoms): 38 to 57 s each on one H100.", "single points in PBEsol, RPBE, optB86b-vdW, in our DFT code, 3 runs (176 to 177 atoms): 11 to 53 s each on one H100.", "a search for forms and paths with the learned potential PET-MAD-S 1.6, which only proposes structures (177 atoms): 7,854 s on 8 vCPUs (AMD EPYC).", "a stretch of the search for the lowest path, which is many r²SCAN relaxations and elastic bands, in our DFT code, 2 runs (177 atoms): 981 to 1,234 s each on one H100.", "a search for forms and paths with the learned potential PET-OMat-S 1.0, which only proposes structures (177 atoms): 5,397 s on 8 vCPUs (Intel Xeon)."]}